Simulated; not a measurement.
{"series": "Thermal ALD from Rh(acac)(CO)2 and O2", "what_changes": "the film or its face", "about": "These values are gathered from the members' own records, and the series may have further members that aren't given here. A pair of members is compared in the methods that have both. The methods disagree on it if two put it in opposite orders, each by more than any stated margin, and it's otherwise too close to tell if one is within that margin. Signs are counted likewise. A percentage is null where the mean size is within the margin. Agreement between methods doesn't show that they're right.", "quantities": [{"quantity": "the lowest temperature at which the film grows, limited or not, in K", "methods_and_checks": ["Our own mean-field simulations of thermal ALD on one face of the film, every 25 °C from 50 to 650 °C, with rate constants from plane-wave DFT: rev-vdW-DF2's structures and vibrations, and each functional's single points. Doses are 10 Pa of the precursor for 2 s and 100 Pa of each co-reactant for 10 s. optB88-vdW is close kin to rev-vdW-DF2, and RPBE has no dispersion, which can give a molecule a false barrier to landing. The model has only the film's own surface and buries free carbon only where a quantity says so, so it can miss the decomposition that ends a real window. It assumes that by-products never return, so that an uphill cycle can run, that a dose of Si or B limits itself, and that just one layer of a compound film can react in a cycle, and mixes freely. It also assumes that H and a co-reactant's own species don't crowd the precursor's, though in DFT's layers they do. Many windows rest on that, so a note gives rev-vdW-DF2's value with shared crowding where it differs. Each cycle has its own list of steps, whose choice can change a carbon-bearing precursor's growth hundreds of times, and decide whether there is any. A full layer can jam, since a step's products need their whole size in it, which can give a false lack of growth. Growth can be very sensitive to those sizes: making one residue 7% smaller cut one cycle's a hundredfold, and giving fragments that differ only in H their own sizes, in place of one, moved some onsets by over 200 K, in several functionals alike. Growth counts as the film's where it's near its composition, the precursor doesn't go on depositing with its residues, and no one foreign solid stays favoured, with over one atom a nm² of its foreign elements on the face, through all the doses (in unlimited growth, the precursor's) of the last cycle, or of most of the last ones where they swing. One usually is after some dose, so a real film may be impure. Growth doesn't count as self-limited where a longer dose of the precursor, or of a co-reactant with Al or Zn, was found to raise the deposit steeply, to several layers. All four functionals put every checked deposition from a halide, a carbonyl or RuO4 too far uphill, by about half of its enthalpy's mean size, so a lack of growth, or etching, may be false even where they agree. This model missed our pass mark against published processes (70% of each outcome right, and temperatures within 50 K, better than guessing their median and 75% in order). So did an earlier version, whose cases guided its changes. It ran at its own doses, on flat faces, and is fitted to no case, but wasn't built blind to any. Growth counted, self-limited or not, at any temperature that the paper tried, unless one foreign solid stayed favoured. The figures are rev-vdW-DF2's. Its new cases are too few for a pass. Of 6 processes that grew the metal, it grew it in 3, but all of those are just old cases with one more dose. In 6 that grew an oxide or a nitride, it grew no metal, but nothing else either. For 7 precursors, its temperatures of decomposition were a mean 219 K from the published ones (42% of the absolute temperature; +162 K with its sign), or 120 K (23%; +40 K) if their carbon can become graphite, against 85 K for guessing their median. Many of the published ones are only upper bounds, and one is disputed. On the old cases, which are no test of the changes, it grew the metal in 19 of the 24 that did (RPBE in 4, and rev-vdW-DF2 in 2 if every adsorbate crowds every other), and wrongly in 3 of the 11 that didn't. It was off by 78 K (16%; +58 K) in 18 lowest reported temperatures of growth, against 47 K for guessing, and by 267 K (50%; +255 K) in 8 of decomposition, or 126 K (24%; +37 K) with graphite, against 86 K. Temperatures outside 50 to 650 °C count as those ends, and without graphite 9 of the 15 precursors didn't decompose below 650 °C. Most of the processes that grew the metal burn the ligands of Ru, Rh or Ir, and none confirms the model's growth from a chloride, or of a silicide or an aluminide. The model also missed our pass mark on published processes for Co, Cu, Ni, Pt, W and four nitrides, with no silicide or aluminide among them. They were listed beforehand, but the model was then changed after runs on closely related cycles, and a few weren't calculated. In rev-vdW-DF2 it grew the metal in 13 of 15 that did (7 if every adsorbate crowds every other, and 4 in RPBE), though two of those were only a Cu precursor's own decomposition. The count stayed at 13 until more of nitrogen's steps were added, which made it 14, but that came after these results had been seen, so the gain is no test. It grew the metal in just 2 of 12 more that had been set aside as poorer tests. It grew a conducting nitride in 2 of 10 that did, and only from 450 °C. Of 28 that gave an oxide, another nitride or nothing, it wrongly grew the conductor in 11 (4 with that crowding), and nothing in 14. With O₂ or O₃ as the only co-reactant, all 12 processes of Co, Cu, Ni and W really gave oxides, but it gave the metal in 7. It was off by a mean 122 K (23% of the absolute temperature; +89 K with its sign) in 11 lowest reported temperatures of growth, most of all on the nitrides, against 79 K for guessing their median. In 11 temperatures of decomposition, many only bounds and none on Cu or Ni, it was off by 264 K (51%; +264 K), or 135 K (26%; +84 K) with graphite, against 66 K. Those figures count as 650 °C the 2 that didn't grow below that, and the 7 that didn't decompose (1 with graphite)."], "members": [{"member": "Rh(100)", "note": "With shared crowding, 673 K. At 250 °C rev-vdW-DF2 favours solid C after Rh(acac)(CO)2, by 0.76 eV an atom; and RhO2 after O2, by 0.48 eV an atom. The model keeps such atoms on top, for another dose to remove, so a real film may be less pure, or that solid. The precursor's carbon has no sink in the model's main runs, so any that stays shuts the face, and limits the growth by assumption. A lack of deposition by the precursor alone, or a window's upper end, is therefore no sign that it's stable. Only bare C atoms and chains become graphite, so any other fragments can jam the face, and delay that by over 100 K. RhO2 leaves as fast as its vapour pressure in the model allows at 350 to 425 °C in RPBE. That rate is an upper bound, and the pressure can be several powers of ten off, so any etching, onset or end of growth there is unsure. At 100 °C in rev-vdW-DF2 the cycles don't settle, but swing, and their mean is given. Such swings need the model's uniform layer, and may not be real. Up to 400 °C the film is etched as RhO2 in only some functionals (400 °C in RPBE), so that may be their error. At 400 °C that gas's vapour pressure is about 1e-16 Pa in rev-vdW-DF2, 1e-21 Pa in r²SCAN+rVV10, 1e-17 Pa in optB88-vdW and 1e-4 Pa in RPBE. Near or below the simulated amounts of C* and O*, DFT's layers rebuild the face or react, so their saturation is unsure, and a real face may go on reacting.", "rev-vdW-DF2": 373.0, "r²SCAN+rVV10": 348.0, "optB88-vdW": 448.0, "RPBE": 373.0}, {"member": "Rh(111)", "note": "With shared crowding, none. The cycles already deposit from 348 K in rev-vdW-DF2 (solid C), 398 K in r²SCAN+rVV10 (solid C), 373 K in optB88-vdW (solid C) and 448 K in RPBE (solid C), and only the favouring of that solid keeps this from counting. How much of it would form wasn't calculated. At 200 °C rev-vdW-DF2 favours solid C after Rh(acac)(CO)2, by 1.11 eV an atom; and RhO2 after O2, by 0.37 eV an atom. The model keeps such atoms on top, for another dose to remove, so a real film may be less pure, or that solid. Its outcome depends on steps whose tops weren't found. The precursor's carbon has no sink in the model's main runs, so any that stays shuts the face, and limits the growth by assumption. A lack of deposition by the precursor alone, or a window's upper end, is therefore no sign that it's stable. In the other limit, if its carbon can also become graphite with no barrier, which may be too easy, the precursor alone first goes on depositing at 150 °C in rev-vdW-DF2. Only bare C atoms and chains become graphite, so any other fragments can jam the face, and delay that by over 100 K. RhO2 leaves as fast as its vapour pressure in the model allows at 350 to 400 °C in RPBE. That rate is an upper bound, and the pressure can be several powers of ten off, so any etching, onset or end of growth there is unsure.", "rev-vdW-DF2": 398.0, "r²SCAN+rVV10": 498.0, "optB88-vdW": 398.0, "RPBE": 498.0}, {"member": "Rh(211)", "note": "With shared crowding, 673 K. The cycles already deposit from 348 K in rev-vdW-DF2 (solid C), 348 K in optB88-vdW (solid C) and 373 K in RPBE (solid C), and only the favouring of that solid keeps this from counting. How much of it would form wasn't calculated. At 275 °C rev-vdW-DF2 favours solid C after Rh(acac)(CO)2, by 1.05 eV an atom; and RhO2 after O2, by 0.46 eV an atom. The model keeps such atoms on top, for another dose to remove, so a real film may be less pure, or that solid. In the model all sites are alike, and each fragment and top has the best place that was found, so on this face every site can act as the step's edge, and the terraces have no paths of their own. As the precursor lands, a ligand already lets go of much of its hold on the metal, so its binding includes that, and its first barriers aren't those of the whole molecule. Whether a search finds such a form is partly chance, and can make similar precursors' binding differ by over 2 eV. The precursor's carbon has no sink in the model's main runs, so any that stays shuts the face, and limits the growth by assumption. A lack of deposition by the precursor alone, or a window's upper end, is therefore no sign that it's stable. Only bare C atoms and chains become graphite, so any other fragments can jam the face, and delay that by over 100 K. RhO2 leaves as fast as its vapour pressure in the model allows at 350 to 425 °C in RPBE. That rate is an upper bound, and the pressure can be several powers of ten off, so any etching, onset or end of growth there is unsure. In rev-vdW-DF2 at 50 to 150 and 325 to 650 °C the cycles leave over 1.5 units of adsorbed oxide on each nm². It's crowded by its footprint, a rough rule on which the growth can depend strongly. Near or below the simulated amounts of C* and O*, DFT's layers rebuild the face or react, so their saturation is unsure, and a real face may go on reacting.", "rev-vdW-DF2": 423.0, "r²SCAN+rVV10": 423.0, "optB88-vdW": 398.0, "RPBE": 423.0}], "agreement": {"margin": 25.0, "all methods but RPBE": {"on_each_member's_sign": {"agree": 3, "disagree": 0}, "on_each_pair's_order": {"agree": 0, "disagree": 2, "too_close_to_tell": 1}}, "all methods": {"on_each_member's_sign": {"agree": 3, "disagree": 0}, "on_each_pair's_order": {"agree": 0, "disagree": 2, "too_close_to_tell": 1}}, "r²SCAN+rVV10 against rev-vdW-DF2": {"on_each_member's_sign": {"agree": 3, "disagree": 0}, "on_each_pair's_order": {"agree": 1, "disagree": 0, "too_close_to_tell": 2}, "mean_difference": 25.0, "mean_absolute_difference_as_percent_of_the_mean_size": 10.5, "mean_absolute_difference_in_changes_between_members_as_percent_of_their_mean_size": 250.0}, "optB88-vdW against rev-vdW-DF2": {"on_each_member's_sign": {"agree": 3, "disagree": 0}, "on_each_pair's_order": {"agree": 0, "disagree": 1, "too_close_to_tell": 2}, "mean_difference": 16.7, "mean_absolute_difference_as_percent_of_the_mean_size": 8.4, "mean_absolute_difference_in_changes_between_members_as_percent_of_their_mean_size": 200.0}, "RPBE against rev-vdW-DF2": {"on_each_member's_sign": {"agree": 3, "disagree": 0}, "on_each_pair's_order": {"agree": 1, "disagree": 0, "too_close_to_tell": 2}, "mean_difference": 33.3, "mean_absolute_difference_as_percent_of_the_mean_size": 8.4, "mean_absolute_difference_in_changes_between_members_as_percent_of_their_mean_size": 200.0}}}, {"quantity": "the lowest temperature at which one dose of the precursor by itself leaves a C atom a nm² in broken ligands, in K", "methods_and_checks": ["Our own mean-field simulations of thermal ALD on one face of the film, every 25 °C from 50 to 650 °C, with rate constants from plane-wave DFT: rev-vdW-DF2's structures and vibrations, and each functional's single points. Doses are 10 Pa of the precursor for 2 s and 100 Pa of each co-reactant for 10 s. optB88-vdW is close kin to rev-vdW-DF2, and RPBE has no dispersion, which can give a molecule a false barrier to landing. The model has only the film's own surface and buries free carbon only where a quantity says so, so it can miss the decomposition that ends a real window. It assumes that by-products never return, so that an uphill cycle can run, that a dose of Si or B limits itself, and that just one layer of a compound film can react in a cycle, and mixes freely. It also assumes that H and a co-reactant's own species don't crowd the precursor's, though in DFT's layers they do. Many windows rest on that, so a note gives rev-vdW-DF2's value with shared crowding where it differs. Each cycle has its own list of steps, whose choice can change a carbon-bearing precursor's growth hundreds of times, and decide whether there is any. A full layer can jam, since a step's products need their whole size in it, which can give a false lack of growth. Growth can be very sensitive to those sizes: making one residue 7% smaller cut one cycle's a hundredfold, and giving fragments that differ only in H their own sizes, in place of one, moved some onsets by over 200 K, in several functionals alike. Growth counts as the film's where it's near its composition, the precursor doesn't go on depositing with its residues, and no one foreign solid stays favoured, with over one atom a nm² of its foreign elements on the face, through all the doses (in unlimited growth, the precursor's) of the last cycle, or of most of the last ones where they swing. One usually is after some dose, so a real film may be impure. Growth doesn't count as self-limited where a longer dose of the precursor, or of a co-reactant with Al or Zn, was found to raise the deposit steeply, to several layers. All four functionals put every checked deposition from a halide, a carbonyl or RuO4 too far uphill, by about half of its enthalpy's mean size, so a lack of growth, or etching, may be false even where they agree. This model missed our pass mark against published processes (70% of each outcome right, and temperatures within 50 K, better than guessing their median and 75% in order). So did an earlier version, whose cases guided its changes. It ran at its own doses, on flat faces, and is fitted to no case, but wasn't built blind to any. Growth counted, self-limited or not, at any temperature that the paper tried, unless one foreign solid stayed favoured. The figures are rev-vdW-DF2's. Its new cases are too few for a pass. Of 6 processes that grew the metal, it grew it in 3, but all of those are just old cases with one more dose. In 6 that grew an oxide or a nitride, it grew no metal, but nothing else either. For 7 precursors, its temperatures of decomposition were a mean 219 K from the published ones (42% of the absolute temperature; +162 K with its sign), or 120 K (23%; +40 K) if their carbon can become graphite, against 85 K for guessing their median. Many of the published ones are only upper bounds, and one is disputed. On the old cases, which are no test of the changes, it grew the metal in 19 of the 24 that did (RPBE in 4, and rev-vdW-DF2 in 2 if every adsorbate crowds every other), and wrongly in 3 of the 11 that didn't. It was off by 78 K (16%; +58 K) in 18 lowest reported temperatures of growth, against 47 K for guessing, and by 267 K (50%; +255 K) in 8 of decomposition, or 126 K (24%; +37 K) with graphite, against 86 K. Temperatures outside 50 to 650 °C count as those ends, and without graphite 9 of the 15 precursors didn't decompose below 650 °C. Most of the processes that grew the metal burn the ligands of Ru, Rh or Ir, and none confirms the model's growth from a chloride, or of a silicide or an aluminide. The model also missed our pass mark on published processes for Co, Cu, Ni, Pt, W and four nitrides, with no silicide or aluminide among them. They were listed beforehand, but the model was then changed after runs on closely related cycles, and a few weren't calculated. In rev-vdW-DF2 it grew the metal in 13 of 15 that did (7 if every adsorbate crowds every other, and 4 in RPBE), though two of those were only a Cu precursor's own decomposition. The count stayed at 13 until more of nitrogen's steps were added, which made it 14, but that came after these results had been seen, so the gain is no test. It grew the metal in just 2 of 12 more that had been set aside as poorer tests. It grew a conducting nitride in 2 of 10 that did, and only from 450 °C. Of 28 that gave an oxide, another nitride or nothing, it wrongly grew the conductor in 11 (4 with that crowding), and nothing in 14. With O₂ or O₃ as the only co-reactant, all 12 processes of Co, Cu, Ni and W really gave oxides, but it gave the metal in 7. It was off by a mean 122 K (23% of the absolute temperature; +89 K with its sign) in 11 lowest reported temperatures of growth, most of all on the nitrides, against 79 K for guessing their median. In 11 temperatures of decomposition, many only bounds and none on Cu or Ni, it was off by 264 K (51%; +264 K), or 135 K (26%; +84 K) with graphite, against 66 K. Those figures count as 650 °C the 2 that didn't grow below that, and the 7 that didn't decompose (1 with graphite)."], "members": [{"member": "Rh(100)", "note": "Perhaps lower in rev-vdW-DF2, r²SCAN+rVV10, optB88-vdW and RPBE. The precursor's carbon has no sink in the model's main runs, so any that stays shuts the face, and limits the growth by assumption. A lack of deposition by the precursor alone, or a window's upper end, is therefore no sign that it's stable. Only bare C atoms and chains become graphite, so any other fragments can jam the face, and delay that by over 100 K. Near or below the simulated amounts of C* and O*, DFT's layers rebuild the face or react, so their saturation is unsure, and a real face may go on reacting.", "rev-vdW-DF2": 323.0, "r²SCAN+rVV10": 323.0, "optB88-vdW": 323.0, "RPBE": 323.0}, {"member": "Rh(111)", "note": "Perhaps lower in rev-vdW-DF2, r²SCAN+rVV10, optB88-vdW and RPBE. Its outcome depends on steps whose tops weren't found. The precursor's carbon has no sink in the model's main runs, so any that stays shuts the face, and limits the growth by assumption. A lack of deposition by the precursor alone, or a window's upper end, is therefore no sign that it's stable. In the other limit, if its carbon can also become graphite with no barrier, which may be too easy, the precursor alone first goes on depositing at 150 °C in rev-vdW-DF2. Only bare C atoms and chains become graphite, so any other fragments can jam the face, and delay that by over 100 K.", "rev-vdW-DF2": 323.0, "r²SCAN+rVV10": 323.0, "optB88-vdW": 323.0, "RPBE": 323.0}, {"member": "Rh(211)", "note": "Perhaps lower in rev-vdW-DF2, r²SCAN+rVV10, optB88-vdW and RPBE. In the model all sites are alike, and each fragment and top has the best place that was found, so on this face every site can act as the step's edge, and the terraces have no paths of their own. As the precursor lands, a ligand already lets go of much of its hold on the metal, so its binding includes that, and its first barriers aren't those of the whole molecule. Whether a search finds such a form is partly chance, and can make similar precursors' binding differ by over 2 eV. The precursor's carbon has no sink in the model's main runs, so any that stays shuts the face, and limits the growth by assumption. A lack of deposition by the precursor alone, or a window's upper end, is therefore no sign that it's stable. Only bare C atoms and chains become graphite, so any other fragments can jam the face, and delay that by over 100 K. Near or below the simulated amounts of C* and O*, DFT's layers rebuild the face or react, so their saturation is unsure, and a real face may go on reacting.", "rev-vdW-DF2": 323.0, "r²SCAN+rVV10": 323.0, "optB88-vdW": 323.0, "RPBE": 323.0}], "agreement": {"margin": 25.0, "all methods but RPBE": {"on_each_member's_sign": {"agree": 3, "disagree": 0}, "on_each_pair's_order": {"agree": 0, "disagree": 0, "too_close_to_tell": 3}}, "all methods": {"on_each_member's_sign": {"agree": 3, "disagree": 0}, "on_each_pair's_order": {"agree": 0, "disagree": 0, "too_close_to_tell": 3}}, "r²SCAN+rVV10 against rev-vdW-DF2": {"on_each_member's_sign": {"agree": 3, "disagree": 0}, "on_each_pair's_order": {"agree": 0, "disagree": 0, "too_close_to_tell": 3}, "mean_difference": 0.0, "mean_absolute_difference_as_percent_of_the_mean_size": 0.0, "mean_absolute_difference_in_changes_between_members_as_percent_of_their_mean_size": null}, "optB88-vdW against rev-vdW-DF2": {"on_each_member's_sign": {"agree": 3, "disagree": 0}, "on_each_pair's_order": {"agree": 0, "disagree": 0, "too_close_to_tell": 3}, "mean_difference": 0.0, "mean_absolute_difference_as_percent_of_the_mean_size": 0.0, "mean_absolute_difference_in_changes_between_members_as_percent_of_their_mean_size": null}, "RPBE against rev-vdW-DF2": {"on_each_member's_sign": {"agree": 3, "disagree": 0}, "on_each_pair's_order": {"agree": 0, "disagree": 0, "too_close_to_tell": 3}, "mean_difference": 0.0, "mean_absolute_difference_as_percent_of_the_mean_size": 0.0, "mean_absolute_difference_in_changes_between_members_as_percent_of_their_mean_size": null}}}, {"quantity": "the lowest temperature at which the precursor by itself goes on depositing if its carbon can also become graphite with no barrier, in K", "methods_and_checks": ["Our own mean-field simulations of thermal ALD on one face of the film, every 25 °C from 50 to 650 °C, with rate constants from plane-wave DFT: rev-vdW-DF2's structures and vibrations, and each functional's single points. Doses are 10 Pa of the precursor for 2 s and 100 Pa of each co-reactant for 10 s. optB88-vdW is close kin to rev-vdW-DF2, and RPBE has no dispersion, which can give a molecule a false barrier to landing. The model has only the film's own surface and buries free carbon only where a quantity says so, so it can miss the decomposition that ends a real window. It assumes that by-products never return, so that an uphill cycle can run, that a dose of Si or B limits itself, and that just one layer of a compound film can react in a cycle, and mixes freely. It also assumes that H and a co-reactant's own species don't crowd the precursor's, though in DFT's layers they do. Many windows rest on that, so a note gives rev-vdW-DF2's value with shared crowding where it differs. Each cycle has its own list of steps, whose choice can change a carbon-bearing precursor's growth hundreds of times, and decide whether there is any. A full layer can jam, since a step's products need their whole size in it, which can give a false lack of growth. Growth can be very sensitive to those sizes: making one residue 7% smaller cut one cycle's a hundredfold, and giving fragments that differ only in H their own sizes, in place of one, moved some onsets by over 200 K, in several functionals alike. Growth counts as the film's where it's near its composition, the precursor doesn't go on depositing with its residues, and no one foreign solid stays favoured, with over one atom a nm² of its foreign elements on the face, through all the doses (in unlimited growth, the precursor's) of the last cycle, or of most of the last ones where they swing. One usually is after some dose, so a real film may be impure. Growth doesn't count as self-limited where a longer dose of the precursor, or of a co-reactant with Al or Zn, was found to raise the deposit steeply, to several layers. All four functionals put every checked deposition from a halide, a carbonyl or RuO4 too far uphill, by about half of its enthalpy's mean size, so a lack of growth, or etching, may be false even where they agree. This model missed our pass mark against published processes (70% of each outcome right, and temperatures within 50 K, better than guessing their median and 75% in order). So did an earlier version, whose cases guided its changes. It ran at its own doses, on flat faces, and is fitted to no case, but wasn't built blind to any. Growth counted, self-limited or not, at any temperature that the paper tried, unless one foreign solid stayed favoured. The figures are rev-vdW-DF2's. Its new cases are too few for a pass. Of 6 processes that grew the metal, it grew it in 3, but all of those are just old cases with one more dose. In 6 that grew an oxide or a nitride, it grew no metal, but nothing else either. For 7 precursors, its temperatures of decomposition were a mean 219 K from the published ones (42% of the absolute temperature; +162 K with its sign), or 120 K (23%; +40 K) if their carbon can become graphite, against 85 K for guessing their median. Many of the published ones are only upper bounds, and one is disputed. On the old cases, which are no test of the changes, it grew the metal in 19 of the 24 that did (RPBE in 4, and rev-vdW-DF2 in 2 if every adsorbate crowds every other), and wrongly in 3 of the 11 that didn't. It was off by 78 K (16%; +58 K) in 18 lowest reported temperatures of growth, against 47 K for guessing, and by 267 K (50%; +255 K) in 8 of decomposition, or 126 K (24%; +37 K) with graphite, against 86 K. Temperatures outside 50 to 650 °C count as those ends, and without graphite 9 of the 15 precursors didn't decompose below 650 °C. Most of the processes that grew the metal burn the ligands of Ru, Rh or Ir, and none confirms the model's growth from a chloride, or of a silicide or an aluminide. The model also missed our pass mark on published processes for Co, Cu, Ni, Pt, W and four nitrides, with no silicide or aluminide among them. They were listed beforehand, but the model was then changed after runs on closely related cycles, and a few weren't calculated. In rev-vdW-DF2 it grew the metal in 13 of 15 that did (7 if every adsorbate crowds every other, and 4 in RPBE), though two of those were only a Cu precursor's own decomposition. The count stayed at 13 until more of nitrogen's steps were added, which made it 14, but that came after these results had been seen, so the gain is no test. It grew the metal in just 2 of 12 more that had been set aside as poorer tests. It grew a conducting nitride in 2 of 10 that did, and only from 450 °C. Of 28 that gave an oxide, another nitride or nothing, it wrongly grew the conductor in 11 (4 with that crowding), and nothing in 14. With O₂ or O₃ as the only co-reactant, all 12 processes of Co, Cu, Ni and W really gave oxides, but it gave the metal in 7. It was off by a mean 122 K (23% of the absolute temperature; +89 K with its sign) in 11 lowest reported temperatures of growth, most of all on the nitrides, against 79 K for guessing their median. In 11 temperatures of decomposition, many only bounds and none on Cu or Ni, it was off by 264 K (51%; +264 K), or 135 K (26%; +84 K) with graphite, against 66 K. Those figures count as 650 °C the 2 that didn't grow below that, and the 7 that didn't decompose (1 with graphite)."], "members": [{"member": "Rh(100)", "note": "The precursor's carbon has no sink in the model's main runs, so any that stays shuts the face, and limits the growth by assumption. A lack of deposition by the precursor alone, or a window's upper end, is therefore no sign that it's stable. Only bare C atoms and chains become graphite, so any other fragments can jam the face, and delay that by over 100 K. Near or below the simulated amounts of C* and O*, DFT's layers rebuild the face or react, so their saturation is unsure, and a real face may go on reacting.", "rev-vdW-DF2": 398.0, "r²SCAN+rVV10": 448.0, "optB88-vdW": 448.0, "RPBE": 398.0}, {"member": "Rh(111)", "note": "Its outcome depends on steps whose tops weren't found. The precursor's carbon has no sink in the model's main runs, so any that stays shuts the face, and limits the growth by assumption. A lack of deposition by the precursor alone, or a window's upper end, is therefore no sign that it's stable. In the other limit, if its carbon can also become graphite with no barrier, which may be too easy, the precursor alone first goes on depositing at 150 °C in rev-vdW-DF2. Only bare C atoms and chains become graphite, so any other fragments can jam the face, and delay that by over 100 K.", "rev-vdW-DF2": 423.0, "r²SCAN+rVV10": 448.0, "optB88-vdW": 423.0, "RPBE": 423.0}, {"member": "Rh(211)", "note": "In the model all sites are alike, and each fragment and top has the best place that was found, so on this face every site can act as the step's edge, and the terraces have no paths of their own. As the precursor lands, a ligand already lets go of much of its hold on the metal, so its binding includes that, and its first barriers aren't those of the whole molecule. Whether a search finds such a form is partly chance, and can make similar precursors' binding differ by over 2 eV. The precursor's carbon has no sink in the model's main runs, so any that stays shuts the face, and limits the growth by assumption. A lack of deposition by the precursor alone, or a window's upper end, is therefore no sign that it's stable. Only bare C atoms and chains become graphite, so any other fragments can jam the face, and delay that by over 100 K. Near or below the simulated amounts of C* and O*, DFT's layers rebuild the face or react, so their saturation is unsure, and a real face may go on reacting.", "rev-vdW-DF2": 398.0, "r²SCAN+rVV10": 423.0, "optB88-vdW": 423.0, "RPBE": 398.0}], "agreement": {"margin": 25.0, "all methods but RPBE": {"on_each_member's_sign": {"agree": 3, "disagree": 0}, "on_each_pair's_order": {"agree": 0, "disagree": 0, "too_close_to_tell": 3}}, "all methods": {"on_each_member's_sign": {"agree": 3, "disagree": 0}, "on_each_pair's_order": {"agree": 0, "disagree": 0, "too_close_to_tell": 3}}, "r²SCAN+rVV10 against rev-vdW-DF2": {"on_each_member's_sign": {"agree": 3, "disagree": 0}, "on_each_pair's_order": {"agree": 0, "disagree": 0, "too_close_to_tell": 3}, "mean_difference": 33.3, "mean_absolute_difference_as_percent_of_the_mean_size": 8.2, "mean_absolute_difference_in_changes_between_members_as_percent_of_their_mean_size": null}, "optB88-vdW against rev-vdW-DF2": {"on_each_member's_sign": {"agree": 3, "disagree": 0}, "on_each_pair's_order": {"agree": 0, "disagree": 0, "too_close_to_tell": 3}, "mean_difference": 25.0, "mean_absolute_difference_as_percent_of_the_mean_size": 6.2, "mean_absolute_difference_in_changes_between_members_as_percent_of_their_mean_size": null}, "RPBE against rev-vdW-DF2": {"on_each_member's_sign": {"agree": 3, "disagree": 0}, "on_each_pair's_order": {"agree": 0, "disagree": 0, "too_close_to_tell": 3}, "mean_difference": 0.0, "mean_absolute_difference_as_percent_of_the_mean_size": 0.0, "mean_absolute_difference_in_changes_between_members_as_percent_of_their_mean_size": null}}}, {"quantity": "the width of the film's window of self-limited growth up to 400 °C, in K (25 for each temperature in it)", "methods_and_checks": ["Our own mean-field simulations of thermal ALD on one face of the film, every 25 °C from 50 to 650 °C, with rate constants from plane-wave DFT: rev-vdW-DF2's structures and vibrations, and each functional's single points. Doses are 10 Pa of the precursor for 2 s and 100 Pa of each co-reactant for 10 s. optB88-vdW is close kin to rev-vdW-DF2, and RPBE has no dispersion, which can give a molecule a false barrier to landing. The model has only the film's own surface and buries free carbon only where a quantity says so, so it can miss the decomposition that ends a real window. It assumes that by-products never return, so that an uphill cycle can run, that a dose of Si or B limits itself, and that just one layer of a compound film can react in a cycle, and mixes freely. It also assumes that H and a co-reactant's own species don't crowd the precursor's, though in DFT's layers they do. Many windows rest on that, so a note gives rev-vdW-DF2's value with shared crowding where it differs. Each cycle has its own list of steps, whose choice can change a carbon-bearing precursor's growth hundreds of times, and decide whether there is any. A full layer can jam, since a step's products need their whole size in it, which can give a false lack of growth. Growth can be very sensitive to those sizes: making one residue 7% smaller cut one cycle's a hundredfold, and giving fragments that differ only in H their own sizes, in place of one, moved some onsets by over 200 K, in several functionals alike. Growth counts as the film's where it's near its composition, the precursor doesn't go on depositing with its residues, and no one foreign solid stays favoured, with over one atom a nm² of its foreign elements on the face, through all the doses (in unlimited growth, the precursor's) of the last cycle, or of most of the last ones where they swing. One usually is after some dose, so a real film may be impure. Growth doesn't count as self-limited where a longer dose of the precursor, or of a co-reactant with Al or Zn, was found to raise the deposit steeply, to several layers. All four functionals put every checked deposition from a halide, a carbonyl or RuO4 too far uphill, by about half of its enthalpy's mean size, so a lack of growth, or etching, may be false even where they agree. This model missed our pass mark against published processes (70% of each outcome right, and temperatures within 50 K, better than guessing their median and 75% in order). So did an earlier version, whose cases guided its changes. It ran at its own doses, on flat faces, and is fitted to no case, but wasn't built blind to any. Growth counted, self-limited or not, at any temperature that the paper tried, unless one foreign solid stayed favoured. The figures are rev-vdW-DF2's. Its new cases are too few for a pass. Of 6 processes that grew the metal, it grew it in 3, but all of those are just old cases with one more dose. In 6 that grew an oxide or a nitride, it grew no metal, but nothing else either. For 7 precursors, its temperatures of decomposition were a mean 219 K from the published ones (42% of the absolute temperature; +162 K with its sign), or 120 K (23%; +40 K) if their carbon can become graphite, against 85 K for guessing their median. Many of the published ones are only upper bounds, and one is disputed. On the old cases, which are no test of the changes, it grew the metal in 19 of the 24 that did (RPBE in 4, and rev-vdW-DF2 in 2 if every adsorbate crowds every other), and wrongly in 3 of the 11 that didn't. It was off by 78 K (16%; +58 K) in 18 lowest reported temperatures of growth, against 47 K for guessing, and by 267 K (50%; +255 K) in 8 of decomposition, or 126 K (24%; +37 K) with graphite, against 86 K. Temperatures outside 50 to 650 °C count as those ends, and without graphite 9 of the 15 precursors didn't decompose below 650 °C. Most of the processes that grew the metal burn the ligands of Ru, Rh or Ir, and none confirms the model's growth from a chloride, or of a silicide or an aluminide. The model also missed our pass mark on published processes for Co, Cu, Ni, Pt, W and four nitrides, with no silicide or aluminide among them. They were listed beforehand, but the model was then changed after runs on closely related cycles, and a few weren't calculated. In rev-vdW-DF2 it grew the metal in 13 of 15 that did (7 if every adsorbate crowds every other, and 4 in RPBE), though two of those were only a Cu precursor's own decomposition. The count stayed at 13 until more of nitrogen's steps were added, which made it 14, but that came after these results had been seen, so the gain is no test. It grew the metal in just 2 of 12 more that had been set aside as poorer tests. It grew a conducting nitride in 2 of 10 that did, and only from 450 °C. Of 28 that gave an oxide, another nitride or nothing, it wrongly grew the conductor in 11 (4 with that crowding), and nothing in 14. With O₂ or O₃ as the only co-reactant, all 12 processes of Co, Cu, Ni and W really gave oxides, but it gave the metal in 7. It was off by a mean 122 K (23% of the absolute temperature; +89 K with its sign) in 11 lowest reported temperatures of growth, most of all on the nitrides, against 79 K for guessing their median. In 11 temperatures of decomposition, many only bounds and none on Cu or Ni, it was off by 264 K (51%; +264 K), or 135 K (26%; +84 K) with graphite, against 66 K. Those figures count as 650 °C the 2 that didn't grow below that, and the 7 that didn't decompose (1 with graphite)."], "members": [{"member": "Rh(100)", "note": "With shared crowding, 25 K. The precursor's own deposition leaves 50 K of rev-vdW-DF2's window if its carbon can also become graphite with no barrier. At 250 °C rev-vdW-DF2 favours solid C after Rh(acac)(CO)2, by 0.76 eV an atom; and RhO2 after O2, by 0.48 eV an atom. The model keeps such atoms on top, for another dose to remove, so a real film may be less pure, or that solid. The precursor's carbon has no sink in the model's main runs, so any that stays shuts the face, and limits the growth by assumption. A lack of deposition by the precursor alone, or a window's upper end, is therefore no sign that it's stable. Only bare C atoms and chains become graphite, so any other fragments can jam the face, and delay that by over 100 K. RhO2 leaves as fast as its vapour pressure in the model allows at 350 to 425 °C in RPBE. That rate is an upper bound, and the pressure can be several powers of ten off, so any etching, onset or end of growth there is unsure. At 100 °C in rev-vdW-DF2 the cycles don't settle, but swing, and their mean is given. Such swings need the model's uniform layer, and may not be real. Up to 400 °C the film is etched as RhO2 in only some functionals (400 °C in RPBE), so that may be their error. At 400 °C that gas's vapour pressure is about 1e-16 Pa in rev-vdW-DF2, 1e-21 Pa in r²SCAN+rVV10, 1e-17 Pa in optB88-vdW and 1e-4 Pa in RPBE. Near or below the simulated amounts of C* and O*, DFT's layers rebuild the face or react, so their saturation is unsure, and a real face may go on reacting.", "rev-vdW-DF2": 325.0, "r²SCAN+rVV10": 325.0, "optB88-vdW": 250.0, "RPBE": 300.0}, {"member": "Rh(111)", "note": "With shared crowding, 0 K. The precursor's own deposition leaves 25 K of rev-vdW-DF2's window if its carbon can also become graphite with no barrier. At 200 °C rev-vdW-DF2 favours solid C after Rh(acac)(CO)2, by 1.11 eV an atom; and RhO2 after O2, by 0.37 eV an atom. The model keeps such atoms on top, for another dose to remove, so a real film may be less pure, or that solid. Its outcome depends on steps whose tops weren't found. The precursor's carbon has no sink in the model's main runs, so any that stays shuts the face, and limits the growth by assumption. A lack of deposition by the precursor alone, or a window's upper end, is therefore no sign that it's stable. In the other limit, if its carbon can also become graphite with no barrier, which may be too easy, the precursor alone first goes on depositing at 150 °C in rev-vdW-DF2. Only bare C atoms and chains become graphite, so any other fragments can jam the face, and delay that by over 100 K. RhO2 leaves as fast as its vapour pressure in the model allows at 350 to 400 °C in RPBE. That rate is an upper bound, and the pressure can be several powers of ten off, so any etching, onset or end of growth there is unsure.", "RPBE": 200.0}, {"member": "Rh(211)", "note": "With shared crowding, 25 K. The precursor's own deposition leaves 0 K of rev-vdW-DF2's window if its carbon can also become graphite with no barrier. At 275 °C rev-vdW-DF2 favours solid C after Rh(acac)(CO)2, by 1.05 eV an atom; and RhO2 after O2, by 0.46 eV an atom. The model keeps such atoms on top, for another dose to remove, so a real film may be less pure, or that solid. In the model all sites are alike, and each fragment and top has the best place that was found, so on this face every site can act as the step's edge, and the terraces have no paths of their own. As the precursor lands, a ligand already lets go of much of its hold on the metal, so its binding includes that, and its first barriers aren't those of the whole molecule. Whether a search finds such a form is partly chance, and can make similar precursors' binding differ by over 2 eV. The precursor's carbon has no sink in the model's main runs, so any that stays shuts the face, and limits the growth by assumption. A lack of deposition by the precursor alone, or a window's upper end, is therefore no sign that it's stable. Only bare C atoms and chains become graphite, so any other fragments can jam the face, and delay that by over 100 K. RhO2 leaves as fast as its vapour pressure in the model allows at 350 to 425 °C in RPBE. That rate is an upper bound, and the pressure can be several powers of ten off, so any etching, onset or end of growth there is unsure. In rev-vdW-DF2 at 50 to 150 and 325 to 650 °C the cycles leave over 1.5 units of adsorbed oxide on each nm². It's crowded by its footprint, a rough rule on which the growth can depend strongly. Near or below the simulated amounts of C* and O*, DFT's layers rebuild the face or react, so their saturation is unsure, and a real face may go on reacting.", "rev-vdW-DF2": 275.0, "r²SCAN+rVV10": 275.0, "optB88-vdW": 300.0, "RPBE": 275.0}]}]}